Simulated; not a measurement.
{"formula": "Ba3MgIrO6", "space_group": "R-3c", "property": "orbital make-up of the electronic states", "method": {"name": "r²SCAN, with Löwdin's projections of the states", "program": "our DFT code", "known_error": "In our tests on 61 crystals, our DFT code and VASP agreed within 0.05 eV on a centre and 1 point on a share nine times in ten, but another choice of orbitals often changes a share by 10 to 60% of itself, and typically moves a centre by 0.1 eV, or by 0.3 for an early metal's d and 0.7 for a metal's p."}, "notes": ["Our DFT code projects the states on free atoms' orbitals, made orthogonal by Löwdin's method, and our own script averages over energy, so counts and shares are approximate.", "A shell's centre is the mean energy of the middle 80% of its filled states, over all its element's atoms, and its marks are the means around their 10% and 90% points. Its count includes its share of the bonds, so a formally empty shell has one too.", "What a shell has below the lowest energy that is counted, as in the 2s bands of N, O and F, is left out, so its count can be short.", "Energies are from the valence-band top, and states are counted down to −12 eV, or −17 for Ba 5p. A shell may have gaps between its marks, so its centre is a mean and needn't be a level. Weight in a distant band can pull a mark far out, and the centre too.", "The shares of the highest filled and the lowest empty state are means over any states that are degenerate with them. Those within 0.3 eV can differ, since a flatter band nearby can outweigh that state.", "The rest of the states lies in shells that aren't named, such as most elements' outer s, or in no orbital, as between the atoms. Most metals' empty p shells aren't projected on, so their neighbours' counts and shares take in part of that weight.", "The empty d shell of Ba is projected on for the shares, and not for the counts.", "The d shell of Ba is wide enough to take in part of the neighbours' states, so its weight in the filled states can be too high.", "These states are calculated without spin–orbit coupling, which would split Ba 5p and Ir 5d, and could mix or swap the make-up of the band edges.", "The remaining notes are on the crystal's structure and ground state.", "The ground state's two gaps alone don't show whether spin–orbit coupling has inverted the bands.", "The magnetic orders were compared without spin–orbit coupling, which is strong on Ir, and can change which is lowest.", "r²SCAN can choose the wrong magnetic order, or give one to a crystal that really has none."], "caution": "The crystal's structure or ground state is in some doubt; see the notes after the results.", "values": {"filled_shells": {"Ba 5p": {"electrons_per_atom": 5.8, "centre_eV": -12.24, "lower_mark_eV": -12.7, "upper_mark_eV": -10.9}, "Ir 5d": {"electrons_per_atom": 6.7, "centre_eV": -3.47, "lower_mark_eV": -5.9, "upper_mark_eV": -0.3}, "O 2p": {"electrons_per_atom": 5.2, "centre_eV": -3.34, "lower_mark_eV": -5.6, "upper_mark_eV": -1.7}}, "shares_within_0.3_eV_of_the_valence_band_top_percent": {"Ir 5d": 55, "O 2p": 38, "Ba 5d": 3, "the rest": 3}, "shares_within_0.3_eV_of_the_conduction_band_bottom_percent": {"Ir 5d": 59, "O 2p": 33, "Ba 5d": 4, "the rest": 3}, "shares_of_the_highest_filled_state_percent": {"Ir 5d": 53, "O 2p": 43, "Ba 5d": 1, "the rest": 2}, "shares_of_the_lowest_empty_state_percent": {"Ir 5d": 57, "O 2p": 31, "Ba 5d": 8, "the rest": 3}, "other_spins_edge_below_the_valence_band_top_eV": 0.21, "other_spins_edge_above_the_conduction_band_bottom_eV": 2.68, "top_and_bottom_have_opposite_spins": false}, "structure": {"cell": {"a": 10.167, "c": 11.336}, "sites": [["Ba", "18e", 0.3632, 0, 0.25], ["Mg", "6a", 0, 0, 0.25], ["Ir", "6b", 0, 0, 0], ["O", "36f", 0.0172, 0.1615, 0.3845]], "relaxed_in": "r²SCAN", "starting_structure": "a guess, made by putting other elements into another crystal's structure, and relaxing or resizing it with learned potentials"}, "ground_state": {"method": "r²SCAN", "program": "our DFT code", "energy_above_hull_meV_per_atom": 0, "magnetic_order": "ferromagnetic"}, "notes_on_the_results": {"notes": ["The highest energy at which Ba 5p holds most of the states is −11.68 eV, and the next band begins 5.15 eV above that.", "The remaining notes are on the crystal's structure and ground state.", "A distortion to a lower symmetry strains the crystal by up to 0.9% and shifts atoms by up to 0.05 Å, which is averaged out in the structure that is given.", "Without a U, the gap in r²SCAN of a compound with moments on an open d shell can be several times too narrow."]}, "run_times": {"this_property": ["Our DFT code, r²SCAN single point with density of states, 2 runs (22 atoms, 5×5×5 k-mesh, 8×8×8 k-mesh for the density of states, spin-polarised): 1.9 to 2.7 min each on 16 vCPUs (AMD EPYC).", "Of these, the runs added for the analysis of the shells (methods run: r²SCAN) used 44 vCPU-minutes.", "Of these, the runs added for the analysis of the band edges (methods run: r²SCAN) used 30 vCPU-minutes.", "A calculation may also rest on runs that weren't added for it."]}}